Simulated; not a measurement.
{"series": "Adsorption of F on rutile TiO₂(110)", "what_changes": "how the surface is ended", "about": "These values are gathered from the members' own records, and the series may have further members that aren't given here. A pair of members is compared in the methods that have both. The methods disagree on it if two put it in opposite orders, each by more than any stated margin, and it's otherwise too close to tell if one is within that margin. Signs are counted likewise. A percentage is null where the mean size is within the margin. Agreement between methods doesn't show that they're right.", "quantities": [{"quantity": "adsorption energy, in eV", "methods_and_checks": ["Plane-wave PAW DFT, with one adsorbate in a periodic slab's cell. A learned potential proposed the poses, r²SCAN+rVV10 relaxed the best, and the other functionals took its lowest structure, which they relaxed again on metals and left as it was elsewhere, so another form may be lower in them. Each value is for the lowest structure found in which the adsorbate stays whole, counted from the clean slab and the free adsorbate, and is negative for binding. A member that reacted in every start, or in effect in its lowest structure, is missing. Reactions weren't searched for and no barrier was calculated, so a member with no remark on a lower product may be only metastable too. Members can also differ in their cell, as each one's coverage shows, and unlike surfaces in their slab's thickness and in how fully they're ended."], "members": [{"member": "bare rutile TiO₂(110)", "note": "0.9 per nm²; F bonded to the surface's Ti at 1.75 Å; this state may have a partly filled band, so its energy may depend more than usual on the coverage; its class is unchecked against measurements; its own record has a doubt", "r²SCAN+rVV10": -2.51, "rev-vdW-DF2": -2.9, "RPBE-D3": -2.59, "HSE06-D3": -1.59}, {"member": "chlorinated rutile TiO₂(110), with 2.6 terminal Cl and 2.6 bridging Cl per nm²", "note": "0.9 per nm²; F bonded to the surface's Ti at 1.95 Å, with 2 Ti–Cl bonds of the slab opened, reaching below the outermost atoms; its class is unchecked against measurements", "r²SCAN+rVV10": -3.36, "rev-vdW-DF2": -3.52, "RPBE-D3": -2.99, "HSE06-D3": -2.99, "ωB97M-V": -3.03}, {"member": "fluorinated rutile TiO₂(110), with 5.2 terminal F and 5.2 bridging F per nm²", "note": "0.9 per nm²; F bonded to the surface's Ti at 1.74 Å, with 3 Ti–O bonds of the slab opened; counted from a metastable form of the clean slab; its class is unchecked against measurements", "r²SCAN+rVV10": -2.06, "rev-vdW-DF2": -2.27, "RPBE-D3": -2.16, "HSE06-D3": -1.68, "ωB97M-V": -1.86}], "agreement": {"margin": 0.05, "all methods": {"on_each_member's_sign": {"agree": 3, "disagree": 0}, "on_each_pair's_order": {"agree": 2, "disagree": 1}}, "rev-vdW-DF2 against r²SCAN+rVV10": {"on_each_member's_sign": {"agree": 3, "disagree": 0}, "on_each_pair's_order": {"agree": 3, "disagree": 0}, "mean_difference": -0.253, "mean_absolute_difference_as_percent_of_the_mean_size": 9.6, "mean_absolute_difference_in_changes_between_members_as_percent_of_their_mean_size": 17.7}, "RPBE-D3 against r²SCAN+rVV10": {"on_each_member's_sign": {"agree": 3, "disagree": 0}, "on_each_pair's_order": {"agree": 3, "disagree": 0}, "mean_difference": 0.0633, "mean_absolute_difference_as_percent_of_the_mean_size": 6.9, "mean_absolute_difference_in_changes_between_members_as_percent_of_their_mean_size": 36.2}, "HSE06-D3 against r²SCAN+rVV10": {"on_each_member's_sign": {"agree": 3, "disagree": 0}, "on_each_pair's_order": {"agree": 2, "disagree": 1}, "mean_difference": 0.557, "mean_absolute_difference_as_percent_of_the_mean_size": 21.1, "mean_absolute_difference_in_changes_between_members_as_percent_of_their_mean_size": 42.3}, "ωB97M-V against r²SCAN+rVV10": {"on_each_member's_sign": {"agree": 2, "disagree": 0}, "on_each_pair's_order": {"agree": 1, "disagree": 0}, "mean_difference": 0.265, "mean_absolute_difference_as_percent_of_the_mean_size": 9.8, "mean_absolute_difference_in_changes_between_members_as_percent_of_their_mean_size": 10.0}}}]}